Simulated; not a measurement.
{"formula": "Na2RaP2", "space_group": "I4/mmm", "property": "orbital make-up of the electronic states", "method": {"name": "r²SCAN+rVV10, with Löwdin's projections of the states", "program": "our DFT code", "known_error": "In our tests on 61 crystals, our DFT code and VASP agreed within 0.05 eV on a centre and 1 point on a share nine times in ten, but another choice of orbitals often changes a share by 10 to 60% of itself, and typically moves a centre by 0.1 eV, or by 0.3 for an early metal's d and 0.7 for a metal's p."}, "notes": ["Our DFT code projects the states on free atoms' orbitals, made orthogonal by Löwdin's method, and our own script averages over energy, so counts and shares are approximate.", "A shell's centre is the mean energy of the middle 80% of its filled states, over all its element's atoms, and its marks are the means around their 10% and 90% points. Its count includes its share of the bonds, so a formally empty shell has one too.", "Energies are from the valence-band top, and states are counted down to −17 eV. A shell may have gaps between its marks, so its centre is a mean and needn't be a level. Weight in a distant band can pull a mark far out, and the centre too.", "The shares of the highest filled and the lowest empty state are means over any states that are degenerate with them. Those within 0.3 eV can differ, since a flatter band nearby can outweigh that state.", "The empty d shell of Ra is projected on for the shares, and not for the counts.", "The d shell of Ra is wide enough to take in part of the neighbours' states, so its weight in the filled states can be too high.", "The values leave out spin–orbit coupling.", "The remaining notes are on the crystal's structure and ground state.", "Nearly all the compounds of Ra from which the hull is built are copies of like elements' compounds, so a missing competing phase is likelier than usual."], "caution": "Some of these results are doubtful; see the notes after them.", "values": {"filled_shells": {"P 3p": {"electrons_per_atom": 4.5, "centre_eV": -2.22, "lower_mark_eV": -4.9, "upper_mark_eV": -0.5}}, "shares_within_0.3_eV_of_the_valence_band_top_percent": {"P 3p": 86, "Ra 6d": 8, "the rest": 6}, "shares_within_0.3_eV_of_the_conduction_band_bottom_percent": {"Ra 6d": 29, "P 3p": 25, "the rest": 46}, "shares_of_the_highest_filled_state_percent": {"P 3p": 94, "Ra 6d": 2, "the rest": 5}, "shares_of_the_lowest_empty_state_percent": {"P 3p": 21, "Ra 6d": 7, "the rest": 72}}, "structure": {"cell": {"a": 4.678, "c": 11.582}, "sites": [["Na", "4d", 0, 0.5, 0.25], ["Ra", "2a", 0, 0, 0], ["P", "4e", 0, 0, 0.4009]], "relaxed_in": "r²SCAN+rVV10", "starting_structure": "a guess, made by putting other elements into another crystal's structure, with its cell estimated from like compounds, by learned potentials and a fit to DFT's volumes"}, "ground_state": {"method": "r²SCAN+rVV10", "program": "our DFT code", "energy_above_hull_meV_per_atom": 18, "magnetic_order": "none"}, "notes_on_the_results": {"notes": ["The rest of the states lies in shells that aren't named, such as most elements' outer s, or in no orbital, as between the atoms. At the conduction-band bottom it is so large that the named shells are a poor description. Most metals' empty p shells aren't projected on, so their neighbours' counts and shares take in part of that weight.", "The remaining notes are on the crystal's structure and ground state.", "At its size, the gap in r²SCAN+rVV10 is typically 20 to 40% too narrow, by our tests, and can be under half the real one."]}, "run_times": {"this_property": ["Our DFT code, r²SCAN+rVV10 single point with density of states, 2 runs (5 atoms, 7×7×7 k-mesh, 13×13×13 k-mesh for the density of states): 7 to 10 s each on 16 vCPUs (Intel Xeon).", "Of these, the runs added for the analysis of the shells (methods run: r²SCAN+rVV10) used 1.9 vCPU-minutes.", "Of these, the runs added for the analysis of the band edges (methods run: r²SCAN+rVV10) used 2.7 vCPU-minutes.", "A calculation may also rest on runs that weren't added for it."]}}